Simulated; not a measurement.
{"title": "Ordered monolayers of R–PO(OH)₂ (R = octadecyl) on bare Au(111)", "method": "Plane-wave PAW DFT in VASP 6.6.1, at 0 K with no vibrations. rev-vdW-DF2 relaxed the structures, and r²SCAN+rVV10, optB88-vdW and BEEF-vdW are single points on those. The three vdW-DFs use VASP's recommended PAW datasets at 500 eV, and r²SCAN+rVV10 harder ones at 600 eV. The single points have real-space projectors, a dipole correction and on a metal a finer mesh of k-points than the relaxations. Smearing is Gaussian, of 0.15 eV on a metal and otherwise 0.03, and energies are extrapolated to none. At each density, rigid molecules with extended chains were packed from random starts, the learned potential PET-MAD-S with D3 relaxed and varied the best of those, and DFT relaxed the lowest few. The free molecule is the lowest of up to four conformers, with its chain extended.", "known_errors": "This kind of calculation missed our marks against measured monolayers, each of which was compared at its measured density, or else at the one with the lowest energy per molecule. For 33 layers the change of work function was off by 0.5 to 0.6 eV (69 to 87%, by the functional), mostly too negative, which is about as poor as guessing one value. Only 8 of those were measured from a clean face, and there rev-vdW-DF2 was off by 0.4 eV (56%). The tilts of 22 were off by 23° (109%), mostly too large. The thicknesses of 13 were off by 18%, and the densities of 18 by 19%, both mostly too small. The energies are unchecked. A second, harder search of 55 random layers found a packing over 0.1 eV lower for 3 of them, by up to 0.3 eV (16%). It moved their changes of work function, which depend strongly on the packing, by about 0.14 eV (12%) on average, and by up to 1.6 eV. Finer k-points moved 16 layers' energies by at most 0.02 eV (0.3% on average). The layer is a perfect crystal with at most three molecules in its cell, on a flat face. So small a cell can space the heads unevenly, which overstates a layer's crowding. A real layer has disordered chains, domains and pinholes, and may rebuild the face, as thiolates do on Cu, Ag and Au by binding adatoms. The search started from the stated form of the head, with acidic protons free to move, so another form may be lower. No barrier to forming the layer, or to its falling apart, was calculated. The energies leave out the entropy that a gas loses on binding, and any solvent, so they don't by themselves say which density forms. ", "face": {"name": "bare Au(111)", "made": "The slab was cut from the bulk crystal, with 4 atomic layers. The lowest 2 are held at the bulk's places. It keeps the lattice constants of r²SCAN+rVV10, and was relaxed again in each layer's own cell.", "caveat": "The slab lacks the real face's herringbone reconstruction."}, "molecule": {"formula": "C₁₈H₃₉O₃P", "smiles": "OP(=O)(O)CCCCCCCCCCCCCCCCCC", "R": "octadecyl"}, "equation": "R–PO(OH)₂ → RPO₃* + H₂", "notation": "* marks what is on the face, and a negative energy is downhill from the clean face and the gas. A tilt is from the face's normal, and the thickness runs from the clean face's highest atom to each molecule's highest, both other than H, and is averaged over the cell's molecules. The change of work function is that of the vacuum level over the face, against that under the slab.", "layers": [{"molecules_per_nm²": 4.58, "area_per_molecule_Å²": 21.8, "molecules_in_the_cell": 1, "k_points": "9×9", "energy_of_the_equation_per_molecule_eV": {"rev-vdW-DF2": -0.18, "r²SCAN+rVV10": -0.26, "optB88-vdW": -0.9, "BEEF-vdW": 0.68}, "energy_per_area_in_rev-vdW-DF2_eV_per_nm²": -0.8, "change_of_work_function_eV": {"rev-vdW-DF2": -0.06, "r²SCAN+rVV10": 0.28, "optB88-vdW": 0.03, "BEEF-vdW": 0.28}, "work_function_of_the_clean_slab_eV": {"rev-vdW-DF2": 5.44, "r²SCAN+rVV10": 5.25, "optB88-vdW": 5.46, "BEEF-vdW": 5.33}, "tilt_of_each_tail_degrees": [38], "thickness_Å": 21.1, "gauche_bonds_within_the_cell's_tails": 0, "each_molecule's_bonds_to_the_face_Å": ["O–Au 2.12, O–Au 2.14, O–Au 2.16"], "packings_relaxed_with_the_potential": 71, "DFT's_other_packings_above_it_eV_per_molecule": [0.0, 0.0]}, {"molecules_per_nm²": 3.92, "area_per_molecule_Å²": 25.5, "molecules_in_the_cell": 2, "k_points": "4×9", "energy_of_the_equation_per_molecule_eV": {"rev-vdW-DF2": -0.19, "r²SCAN+rVV10": -0.25, "optB88-vdW": -0.85, "BEEF-vdW": 0.52}, "energy_per_area_in_rev-vdW-DF2_eV_per_nm²": -0.7, "change_of_work_function_eV": {"rev-vdW-DF2": 0.01, "r²SCAN+rVV10": 0.27, "optB88-vdW": 0.08, "BEEF-vdW": 0.33}, "work_function_of_the_clean_slab_eV": {"rev-vdW-DF2": 5.49, "r²SCAN+rVV10": 5.3, "optB88-vdW": 5.51, "BEEF-vdW": 5.39}, "tilt_of_each_tail_degrees": [45, 44], "thickness_Å": 19.5, "gauche_bonds_within_the_cell's_tails": 0, "each_molecule's_bonds_to_the_face_Å": ["O–Au 2.12, O–Au 2.15, O–Au 2.16", "O–Au 2.12, O–Au 2.14, O–Au 2.15"], "packings_relaxed_with_the_potential": 80, "DFT's_other_packings_above_it_eV_per_molecule": [0.03, 0.12]}, {"molecules_per_nm²": 3.43, "area_per_molecule_Å²": 29.1, "molecules_in_the_cell": 1, "k_points": "8×8", "energy_of_the_equation_per_molecule_eV": {"rev-vdW-DF2": -0.17, "r²SCAN+rVV10": -0.2, "optB88-vdW": -0.81, "BEEF-vdW": 0.38}, "energy_per_area_in_rev-vdW-DF2_eV_per_nm²": -0.6, "change_of_work_function_eV": {"rev-vdW-DF2": -0.09, "r²SCAN+rVV10": 0.15, "optB88-vdW": -0.02, "BEEF-vdW": 0.23}, "work_function_of_the_clean_slab_eV": {"rev-vdW-DF2": 5.47, "r²SCAN+rVV10": 5.28, "optB88-vdW": 5.49, "BEEF-vdW": 5.37}, "tilt_of_each_tail_degrees": [50], "thickness_Å": 18.0, "gauche_bonds_within_the_cell's_tails": 0, "each_molecule's_bonds_to_the_face_Å": ["O–Au 2.14, O–Au 2.17, O–Au 2.19"], "packings_relaxed_with_the_potential": 80}], "between_the_densities": {"molecules_per_nm²_with_the_lowest_energy_per_molecule": {"rev-vdW-DF2": 3.92, "r²SCAN+rVV10": 4.58, "optB88-vdW": 4.58, "BEEF-vdW": 3.43}, "one_density_is_within_0.05_eV_of_the_lowest_in_every_method": false, "energy_of_each_added_molecule_eV": {"from 3.43 to 3.92 per nm²": {"rev-vdW-DF2": -0.3, "r²SCAN+rVV10": -0.6, "optB88-vdW": -1.1, "BEEF-vdW": 1.5}, "from 3.92 to 4.58 per nm²": {"rev-vdW-DF2": -0.1, "r²SCAN+rVV10": -0.3, "optB88-vdW": -1.2, "BEEF-vdW": 1.6}}, "note": "An added molecule's energy is a small difference between two layers, which magnifies their errors several times."}, "structure_of_one_layer": {"molecules_per_nm²": 4.58, "cell_Å": [[-0.0, 5.022, 0.0], [-4.349, -2.511, 0.0], [0.0, 0.0, 54.0]], "atoms_Å": ["Au -2.90 1.67 1.00 held", "Au -1.45 0.84 3.37 held", "Au 0.01 -0.01 5.76", "Au -2.91 1.61 8.10", "Au -1.45 -0.84 1.00 held", "Au 0.00 3.35 3.37 held", "Au -2.91 -0.01 5.76", "Au -1.42 -0.84 8.07", "Au 0.00 1.67 1.00 held", "Au -2.90 -1.67 3.37 held", "Au -1.44 2.49 5.76", "Au 0.05 1.62 8.16", "O -1.48 3.99 10.17", "P -1.48 2.52 10.68", "O -0.18 1.77 10.30", "O -2.76 1.76 10.23", "C -1.59 2.66 12.48", "C -0.51 3.56 13.09", "C -0.88 3.97 14.52", "C 0.12 4.92 15.17", "C -0.33 5.41 16.55", "C 0.66 6.37 17.21", "C 0.19 6.89 18.57", "C 1.17 7.85 19.23", "C 0.69 8.39 20.57", "C 1.67 9.36 21.23", "C 1.18 9.91 22.57", "C 2.16 10.89 23.22", "C 1.66 11.43 24.56", "C 2.64 12.40 25.22", "C 2.14 12.93 26.57", "C 3.12 13.88 27.25", "C 2.63 14.39 28.61", "C 3.63 15.33 29.29", "H -1.59 1.65 12.91", "H -2.60 3.09 12.65", "H 0.46 3.04 13.07", "H -0.39 4.46 12.46", "H -1.88 4.46 14.51", "H -1.00 3.07 15.15", "H 0.27 5.80 14.51", "H 1.11 4.43 15.25", "H -1.31 5.90 16.47", "H -0.49 4.53 17.22", "H 0.83 7.23 16.54", "H 1.64 5.88 17.32", "H 0.01 6.03 19.25", "H -0.79 7.39 18.45", "H 2.15 7.35 19.36", "H 1.37 8.70 18.54", "H 0.50 7.55 21.26", "H -0.29 8.90 20.44", "H 1.87 10.21 20.54", "H 2.65 8.86 21.37", "H 0.98 9.07 23.26", "H 0.20 10.41 22.42", "H 2.36 11.73 22.53", "H 3.13 10.38 23.37", "H 1.46 10.59 25.25", "H 0.69 11.94 24.41", "H 2.83 13.25 24.54", "H 3.61 11.90 25.36", "H 1.17 13.44 26.43", "H 1.94 12.07 27.24", "H 3.32 14.74 26.59", "H 4.10 13.37 27.38", "H 1.66 14.90 28.48", "H 2.43 13.52 29.27", "H 3.25 15.68 30.27", "H 4.59 14.82 29.47", "H 3.83 16.21 28.67"]}, "run_times": ["rev-vdW-DF2 relaxation of a molecule in VASP, with the learned potential PET-MAD-S choosing the steps, 3 runs (61 atoms): 573 to 789 s each on 32 vCPUs (AMD EPYC).", "single points of a molecule in VASP, in rev-vdW-DF2, optB88-vdW, BEEF-vdW (61 atoms): 480 s on 32 vCPUs (AMD EPYC).", "single points of a molecule in VASP, in r²SCAN+rVV10 (61 atoms): 666 s on 32 vCPUs (Intel Xeon).", "rev-vdW-DF2 relaxation of a molecule in VASP, with the learned potential PET-MAD-S choosing the steps (2 atoms): 160 s on 8 vCPUs (AMD EPYC).", "single points of a molecule in VASP, in rev-vdW-DF2, optB88-vdW, BEEF-vdW (2 atoms): 206 s on 8 vCPUs (AMD EPYC).", "single points of a molecule in VASP, in r²SCAN+rVV10 (2 atoms): 183 s on 8 vCPUs (AMD EPYC).", "search over packings with the learned potential PET-MAD-S and D3, 2 runs (71 to 75 atoms): 234 to 345 s each on 16 vCPUs (AMD EPYC).", "rev-vdW-DF2 relaxation in VASP, with the learned potential PET-MAD-S choosing the steps, 11 runs (71 to 146 atoms): 1,332 to 9,972 s each on 32 vCPUs (AMD EPYC, Intel Xeon).", "rev-vdW-DF2 relaxation in VASP, with the learned potential PET-MAD-S choosing the steps, 8 runs (12 to 28 atoms): 631 to 1,959 s each on 16 vCPUs (AMD EPYC, Intel Xeon).", "single points in VASP, in rev-vdW-DF2, optB88-vdW, BEEF-vdW, 4 runs (71 to 146 atoms): 1,739 to 5,127 s each on 32 vCPUs (AMD EPYC).", "single points in VASP, in r²SCAN+rVV10, 6 runs (12 to 146 atoms): 2,405 to 12,480 s each on 32 vCPUs (AMD EPYC, Intel Xeon).", "single points in VASP, in rev-vdW-DF2, with spin, 3 runs (71 to 146 atoms): 696 to 1,602 s each on 32 vCPUs (AMD EPYC).", "single points in VASP, in rev-vdW-DF2, optB88-vdW, BEEF-vdW, 4 runs (12 to 28 atoms): 1,231 to 4,192 s each on 16 vCPUs (AMD EPYC, Intel Xeon).", "search over packings with the learned potential PET-MAD-S and D3 (146 atoms): 574 s on 32 vCPUs (AMD EPYC)."]}